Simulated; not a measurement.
{"formula": "Cs2TcP2", "space_group": "Ibam", "property": "orbital make-up of the electronic states", "method": {"name": "r²SCAN+rVV10, with Löwdin's projections of the states", "program": "our DFT code", "known_error": "In our tests on 61 crystals, our DFT code and VASP agreed within 0.05 eV on a centre and 1 point on a share nine times in ten, but another choice of orbitals often changes a share by 10 to 60% of itself, and typically moves a centre by 0.1 eV, or by 0.3 for an early metal's d and 0.7 for a metal's p."}, "notes": ["Our DFT code projects the states on free atoms' orbitals, made orthogonal by Löwdin's method, and our own script averages over energy, so counts and shares are approximate.", "A shell's centre is the mean energy of the middle 80% of its filled states, over all its element's atoms, and its marks are the means around their 10% and 90% points. Its count includes its share of the bonds, so a formally empty shell has one too.", "Energies are from the Fermi level, and states are counted down to −12 eV, or −17 for Cs 5p and P 3p. A shell may have gaps between its marks, so its centre is a mean and needn't be a level. Weight in a distant band can pull a mark far out, and the centre too.", "Densities of states are of both spins, and are converged to about 5%, except beside narrow peaks and in dips. Those at the Fermi level are averaged over about 0.1 eV, so beside a steep edge they take in its tail.", "The empty d shell of Cs isn't projected on, though those of Ca, Sr and Ba are. So the other atoms' figures take in part of that weight, and can read up to about a fifth higher than they would beside one of those three.", "The rest of the states lies in shells that aren't named, such as most elements' outer s, or in no orbital, as between the atoms. Most metals' empty p shells aren't projected on, so their neighbours' counts and shares take in part of that weight.", "These states are calculated without spin–orbit coupling, which would split Cs 5p."], "caution": "The crystal's structure or ground state is in some doubt; see the notes after the results.", "values": {"filled_shells": {"Cs 5p": {"electrons_per_atom": 5.9, "centre_eV": -10.54, "lower_mark_eV": -11.4, "upper_mark_eV": -10.0}, "Tc 4d": {"electrons_per_atom": 6.2, "centre_eV": -3.23, "lower_mark_eV": -6.2, "upper_mark_eV": -1.2}, "P 3p": {"electrons_per_atom": 3.9, "centre_eV": -3.35, "lower_mark_eV": -4.7, "upper_mark_eV": -1.6}}, "states_at_the_fermi_level_per_eV_per_atom": 0.59, "mean_states_per_eV_per_atom_in_ranges_from_the_fermi_level": {"−1.5 to 0 eV": 0.28, "−0.3 to 0 eV": 0.33, "0 to 0.3 eV": 0.79, "0 to 1.5 eV": 0.7}, "shares_at_the_fermi_level_percent": {"Tc 4d": 49, "P 3p": 35, "the rest": 16}, "states_at_the_fermi_level_per_eV_per_atom_of_its_element": {"Tc 4d": 1.43, "P 3p": 0.52}}, "structure": {"cell": {"a": 7.674, "b": 13.972, "c": 6.033}, "sites": [["Cs", "8j", 0.1519, 0.345, 0], ["Tc", "4a", 0, 0, 0.25], ["P", "8j", 0.1593, 0.0874, 0]], "relaxed_in": "r²SCAN+rVV10", "starting_structure": "a guess, made by putting other elements into another crystal's structure, and relaxing or resizing it with learned potentials"}, "ground_state": {"method": "r²SCAN+rVV10", "program": "our DFT code", "energy_above_hull_meV_per_atom": 0, "magnetic_order": "ferromagnetic", "kind_of_order_is_decided_in_this_method": false}, "notes_on_the_results": {"notes": ["Within 1.5 eV of the Fermi level the density of states, per eV and atom and averaged over about 0.1 eV, is highest (1.27) at the lower end of that range. Within 1.5 eV of the Fermi level it is lowest (0.096) at −0.75 eV.", "The remaining notes are on the crystal's structure and ground state.", "The magnetic order is undecided, since the lowest states are too close to rank with confidence. DFT often gives a metal weak moments that the real one lacks, so this one's may not be real."]}, "run_times": {"this_property": ["Our DFT code, r²SCAN+rVV10 single point with density of states, 3 runs (10 atoms, 12×12×12 k-mesh for the density of states, spin-polarised): from 2.5 min (7×7×7 k-mesh) to 6.4 min (10×10×10 k-mesh) on 16 vCPUs (Intel Xeon), summing to 15 min."]}}